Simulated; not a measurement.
{"formula": "Y2AgSn", "space_group": "Amm2", "property": "electric field gradients and quadrupole couplings", "method": {"name": "r²SCAN", "program": "dft", "known_error": "In our tests on 74 crystals, 83 quadrupole couplings of various elements lay typically 10% from the measured ones, and within 25% four times in five, though small ones can be far off."}, "notes": ["The gradients are for atoms at rest. Vzz is the tensor's principal value of largest size. A site's number counts its element's sites in the structure's order.", "Spin–orbit coupling is left out, which can move the gradients at and beside Sn. In our tests it moved some heavy elements' by next to nothing, and Bi's in Bi₂Se₃ by over half."], "caution": "Some of these results are doubtful; see the notes after them.", "structure": {"cell": {"a": 4.445, "b": 4.228, "c": 11.323}, "sites": [["Y", "2a", 0, 0, 0], ["Y", "2b", 0.5, 0, 0.2795], ["Ag", "2a", 0, 0, 0.7253], ["Sn", "2b", 0.5, 0, 0.5594]], "relaxed_in": "r²SCAN", "starting_structure": "a guess, made by putting other elements into a known structure and scaling its cell"}, "values": {"sites": {"Y1": {"Vzz_1e21_V_per_m2": -0.31, "asymmetry": 0.44}, "Y2": {"Vzz_1e21_V_per_m2": 2.72, "asymmetry": 0.14}, "Ag": {"Vzz_1e21_V_per_m2": -4.37, "asymmetry": 0.75, "Vzz_axis": "along c (towards a neighbouring Y)"}, "Sn": {"Vzz_1e21_V_per_m2": -4.77, "asymmetry": 0.07}}}, "ground_state": {"method": "r²SCAN", "program": "dft", "energy_above_hull_meV_per_atom": 68, "magnetic_order": "none"}, "notes_on_the_results": {"notes": ["By Löwdin's projections, Ag's d orbitals hold 9.72 electrons, and dxy + dx²−y² − (dxz + dyz)/2 − dz² is +0.01, with z along the axis of Vzz. These counts move charge from anions to cations, so they compare only between sites with like neighbours, and to about 0.03 electron. A positive imbalance makes Vzz more positive, but uneven p orbitals, which aren't counted, often outweigh it.", "At Y1, Y2 and Sn, a coarser mesh of k-points may change the gradient by up to a quarter, or by 0.04 × 10²¹ V/m² where it is small."]}, "run_times": {"this_property": ["r²SCAN single point with electric field gradients, 2 runs (4 atoms): 22 s (3,900 k-points) and 47 s (9,600 k-points) on 16 vCPUs (AMD EPYC).", "r²SCAN single point (4 atoms, 1,944 k-points): 56 s on 4 vCPUs (AMD EPYC).", "Together these used 22 vCPU-minutes."]}}